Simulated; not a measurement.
{"subject": "Diffusion of O as an interstitial along the Σ9 (221)[1-10] symmetric tilt boundary of NiAl (CsCl type)", "series": ["Interstitials diffusing along the Σ9 (221)[1-10] symmetric tilt boundary of NiAl (CsCl type), in which the moving element changes", "Diffusion of O as an interstitial along grain boundaries of NiAl (CsCl type), in which the boundary changes"], "method": "Plane-wave PAW r²SCAN, at a cutoff of 540 eV, with no spin–orbit coupling, zero-point energy, tunnelling or entropy. The periodic cell has 168 sites and one defect, 8.6 Å from its images. Its size is fixed, as are the atoms at its second boundary, 13.9 Å away. The perfect crystal's cell has 128 sites, and meshes that are about as dense. A learned potential proposed the defect's forms and the hops between them, some of several atoms at once, within about 4.5 Å of the boundary. An optimiser of ours then relaxed on r²SCAN's forces the forms that might be lowest, and the forms and saddles of the lowest routes, aiming at 0.03 eV/Å, on 5 k-points and with a Gaussian smearing of 0.25 eV. Those runs had no spin. Hops in which atoms pass from site to site in a ring round the cell, or that take an antisite about half its width from the rest of the defect, were left out. Each relaxed hop was traced from end to end, in steps that move no atom by more than about 1 Å, so a short one may have no points but its ends and its top. No frequencies were calculated. Each energy is a single point on 30 k-points, with a search for lower electronic states, extrapolated from a smearing of 0.15 eV. There the program solves a few k-points and interpolates to the rest, and the search's trials take a coarser mesh. The other methods are such single points on r²SCAN's deciding structures, on 30 k-points, scaled to their own volume of NiAl: PBEsol (510 eV, lengths × 0.9993) and RPBE (510 eV, lengths × 1.0186). Lengths, charges and moments are r²SCAN's. A route is a chain of hops that carries O on without end, at least partly along the named direction, and its migration barrier is its highest point over that defect's lowest form. Each migration barrier counts from the lowest state in its own cell, so where the boundary binds the mover it can have a higher one than the crystal and still carry more.", "known_errors": "In random cases without a gap, a second search, twice as hard and on another potential, changed the easiest direction's value by 0.03 eV on average (2% of the mean value), and by over 0.1 eV in 4 of 32, and the other direction's by 0.02 eV on average (1% of the mean value), and by over 0.1 eV in 3 of 32. In tests, mostly of metals' grain boundaries, a new search in a cell of about twice the area changed the easiest direction's value by 0.15 eV on average (8% of the mean value), and by over 0.1 eV in 7 of 12, and the other direction's by 0.13 eV on average (6% of the mean value), and by over 0.1 eV in 3 of 11. One ordered boundary or interface at 0 K isn't a real one, which is more disordered and has many routes.", "lab_check": "Too few measurements could be compared to pass or fail our migration barriers in conducting compounds. The mean error of r²SCAN was 1.56 eV for 3 loosely measured activation energies of guests in films of TiN (205% of their size, with all of ours too high). Such measurements disagree widely, and a film may have open gaps between its grains.", "clean_boundary": {"method": "r²SCAN", "crystal": "CsCl type", "sigma": 9, "disorientation_deg": 38.94, "energy_J_m2": 1.198, "excess_volume_A": 0.5, "roomiest_hole_radius_A": 2.11, "roomiest_hole_radius_in_the_bulk_A": 1.6, "repeat_in_coincidence_cells": 1, "found_by": "A search of 5,180 trials on interatomic potentials, ranked by the learned PET-MAD, varied the grains' slide, the boundary's number of atoms and its repeat, at the crystal's composition. r²SCAN relaxed the lowest candidates, and this is the lowest of those that ended soundly, or the simplest that ties with it. Another form lies within 3% of its energy."}, "in_the_perfect_crystal": [{"defect": "O as an interstitial", "searched": {"PET-MAD": {"starts": 19, "forms": 1, "paths": 5}, "r²SCAN": {"forms": 2, "paths": 1, "further_tops_looked_at": 1}}, "forms": [{"form": "A", "O": {"neighbours_A": {"Al": [1.77, 1.77], "Ni": [1.92, 1.92]}, "next_atom_beyond_those_A": 2.62, "Voronoi_volume_A3": 8.4, "Bader_charge_e": -1.6}, "over_the_lowest_form_eV": {"r²SCAN": 0.0}}, {"form": "B", "O": {"neighbours_A": {"Al": [1.73, 1.73], "Ni": [2.14, 2.14, 2.23, 2.23]}, "next_atom_beyond_those_A": 3.18, "Voronoi_volume_A3": 8.2, "Bader_charge_e": -1.6}, "over_the_lowest_form_eV": {"r²SCAN": 0.06}}], "main_hops": [{"hop": 1, "between_forms": ["B", "B"], "atoms_that_move_A": [["O", 2.03]], "O_at_the_top": {"neighbours_A": {"Al": [1.73, 1.73], "Ni": [2.14, 2.14, 2.23, 2.23]}, "next_atom_beyond_those_A": 3.18, "Voronoi_volume_A3": 8.2, "Bader_charge_e": -1.6}, "top": "Its higher end, as no barrier was found between the two.", "top_over_its_two_ends_eV": {"r²SCAN": [0.0, 0.0]}, "top_over_the_lowest_form_eV": {"r²SCAN": 0.06}}], "lowest_route_in_any_direction": {"hops_in_a_repeat": 2, "repeat_A": 2.86, "highest_hop": 1, "migration_barrier_eV": {"r²SCAN": 0.06, "PBEsol": 0.15, "RPBE": 0.09}}}], "at_the_boundary": [{"defect": "O as an interstitial", "searched": {"PET-MAD": {"starts": 125, "forms": 27, "paths": 292}, "r²SCAN": {"forms": 6, "paths": 6, "further_tops_looked_at": 5}}, "forms": [{"form": "A", "O": {"height_A": 0.32, "neighbours_A": {"Al": [1.81, 1.81, 1.92], "Ni": [2.04]}, "next_atom_beyond_those_A": 2.71, "Voronoi_volume_A3": 10.1}, "over_the_lowest_form_eV": {"r²SCAN": 0.0}}, {"form": "B", "O": {"height_A": 0.09, "neighbours_A": {"Al": [1.83, 1.92, 1.92], "Ni": [2.02]}, "next_atom_beyond_those_A": 2.63, "Voronoi_volume_A3": 9.6, "Bader_charge_e": -1.74}, "over_the_lowest_form_eV": {"r²SCAN": 0.41}}, {"form": "C", "O": {"height_A": 0.79, "neighbours_A": {"Al": [1.82, 1.84, 1.99], "Ni": [1.99]}, "next_atom_beyond_those_A": 2.69, "Voronoi_volume_A3": 10.2, "Bader_charge_e": -1.69}, "over_the_lowest_form_eV": {"r²SCAN": 0.51}}, {"form": "D", "O": {"height_A": 3.74, "neighbours_A": {"Al": [1.76, 1.79], "Ni": [1.98, 2.13, 2.14]}, "next_atom_beyond_those_A": 2.92, "Voronoi_volume_A3": 8.9, "Bader_charge_e": -1.56}, "over_the_lowest_form_eV": {"r²SCAN": 1.18}}, {"form": "E", "O": {"height_A": 4.11, "neighbours_A": {"Al": [1.86, 1.93, 1.95, 2.41], "Ni": [1.91, 1.96]}, "next_atom_beyond_those_A": 3.03, "Voronoi_volume_A3": 8.0, "Bader_charge_e": -1.7}, "over_the_lowest_form_eV": {"r²SCAN": 1.5}}, {"form": "F", "O": {"height_A": 3.93, "neighbours_A": {"Al": [1.78, 1.82], "Ni": [2.1, 2.11, 2.13, 2.2]}, "next_atom_beyond_those_A": 3.11, "Voronoi_volume_A3": 8.4, "Bader_charge_e": -1.55}, "over_the_lowest_form_eV": {"r²SCAN": 1.61}}], "main_hops": [{"hop": 1, "between_forms": ["A", "A"], "atoms_that_move_A": [["O", 1.13]], "O_at_the_top": {"height_A": 0.34, "neighbours_A": {"Al": [1.83, 1.93, 2.1, 2.1], "Ni": [2.01]}, "next_atom_beyond_those_A": 2.61, "Voronoi_volume_A3": 9.1}, "top_over_its_two_ends_eV": {"r²SCAN": [0.3, 0.3]}, "top_over_the_lowest_form_eV": {"r²SCAN": 0.3}}, {"hop": 2, "between_forms": ["A", "C"], "atoms_that_move_A": [["O", 1.36]], "O_at_the_top": {"height_A": 0.49, "neighbours_A": {"Al": [1.77, 1.77], "Ni": [1.96]}, "next_atom_beyond_those_A": 2.48, "Voronoi_volume_A3": 10.9, "Bader_charge_e": -1.62}, "top_over_its_two_ends_eV": {"r²SCAN": [0.58, 0.07]}, "top_over_the_lowest_form_eV": {"r²SCAN": 0.58}}, {"hop": 3, "between_forms": ["B", "C"], "atoms_that_move_A": [["O", 1.24]], "O_at_the_top": {"height_A": 0.06, "neighbours_A": {"Al": [1.78, 1.8], "Ni": [1.97]}, "next_atom_beyond_those_A": 2.65, "Voronoi_volume_A3": 10.8, "Bader_charge_e": -1.62}, "top_over_its_two_ends_eV": {"r²SCAN": [0.19, 0.09]}, "top_over_the_lowest_form_eV": {"r²SCAN": 0.6}}, {"hop": 4, "between_forms": ["D", "F"], "atoms_that_move_A": [["O", 1.67]], "O_at_the_top": {"height_A": 4.05, "neighbours_A": {"Al": [1.83, 1.85], "Ni": [1.94, 1.95]}, "next_atom_beyond_those_A": 2.43, "Voronoi_volume_A3": 8.8, "Bader_charge_e": -1.56}, "top_over_its_two_ends_eV": {"r²SCAN": [0.57, 0.14]}, "top_over_the_lowest_form_eV": {"r²SCAN": 1.75}}, {"hop": 5, "between_forms": ["D", "E"], "atoms_that_move_A": [["O", 2.4]], "O_at_the_top": {"height_A": 4.77, "neighbours_A": {"Al": [1.73, 1.74], "Ni": [1.95, 2.09]}, "next_atom_beyond_those_A": 2.38, "Voronoi_volume_A3": 8.4, "Bader_charge_e": -1.59}, "top_over_its_two_ends_eV": {"r²SCAN": [0.73, 0.41]}, "top_over_the_lowest_form_eV": {"r²SCAN": 1.91}}, {"hop": 6, "between_forms": ["F", "E"], "atoms_that_move_A": [["O", 3.14]], "O_at_the_top": {"height_A": 4.77, "neighbours_A": {"Ni": [1.86, 1.89], "Al": [1.94, 1.94, 2.26, 2.32]}, "next_atom_beyond_those_A": 3.0, "Voronoi_volume_A3": 8.3}, "top_over_its_two_ends_eV": {"r²SCAN": [0.41, 0.52]}, "top_over_the_lowest_form_eV": {"r²SCAN": 2.02}}], "lowest_route_along_[1-10]": {"hops_in_a_repeat": 5, "repeat_A": {"[1-10]": 4.05, "[11-4]": 0.0}, "highest_hop": 3, "migration_barrier_eV": {"r²SCAN": 0.6, "PBEsol": 0.53, "RPBE": 0.48}}, "lowest_route_along_[11-4]": {"hops_in_a_repeat": 3, "repeat_A": {"[1-10]": 2.02, "[11-4]": 6.08}, "highest_hop": 6, "migration_barrier_eV": {"r²SCAN": 2.02, "PBEsol": 1.8, "RPBE": 1.83}}}], "result": {"in the perfect crystal": {"migration_barrier_eV": {"r²SCAN": 0.06, "PBEsol": 0.15, "RPBE": 0.09}}, "along [1-10]": {"migration_barrier_eV": {"r²SCAN": 0.6, "PBEsol": 0.53, "RPBE": 0.48}}, "along [11-4]": {"migration_barrier_eV": {"r²SCAN": 2.02, "PBEsol": 1.8, "RPBE": 1.83}}, "segregation_energy_eV_negative_if_bound": {"r²SCAN": -2.0, "PBEsol": -1.84, "RPBE": -1.77}, "easiest_top_over_the_lowest_state_in_the_perfect_crystal_eV": {"r²SCAN": -1.41, "PBEsol": -1.31, "RPBE": -1.29}, "easiest_direction_less_the_perfect_crystal_eV": {"r²SCAN": 0.54, "PBEsol": 0.38, "RPBE": 0.39}, "agreement": "The methods agree on the sign. In r²SCAN, PBEsol and RPBE the migration barrier is higher along the boundary. They span 0.16 eV, or 30% of the largest.", "with_the_segregation_energy_counted": {"about": "That difference plus the segregation energy is the change in the activation energy of the flux that this defect carries, while it's dilute and in equilibrium with the perfect crystal. A strongly bound one soon fills its sites, and then gains less. Another defect may carry more.", "easiest_direction_less_the_perfect_crystal_eV": {"r²SCAN": -1.47, "PBEsol": -1.46, "RPBE": -1.38}, "agreement": "The methods agree on the sign. In r²SCAN, PBEsol and RPBE that flux has a lower activation energy along the boundary. They span 0.09 eV, or 6% of the largest."}, "log10_rates": {"about": "The common logarithm of (kT/h) exp(−E/kT), per second, with that migration barrier as E. The prefactor is assumed, and entropies and correlation are left out, so it may be off by a few powers of ten. It's for a defect that is already there.", "at_100_C": {"easiest direction": {"r²SCAN": 4.8, "PBEsol": 5.7, "RPBE": 6.4, "spread": 1.6}, "perfect crystal": {"r²SCAN": 12.1, "PBEsol": 10.9, "RPBE": 11.7, "spread": 1.2}}, "at_400_C": {"easiest direction": {"r²SCAN": 8.7, "PBEsol": 9.2, "RPBE": 9.6, "spread": 0.9}, "perfect crystal": {"r²SCAN": 12.7, "PBEsol": 12.0, "RPBE": 12.5, "spread": 0.7}}}}, "structures": {"of": "O as an interstitial, at the boundary, relaxed in r²SCAN", "cell_A": [[6.075, 6.075, 0.0], [-6.075, 6.075, 0.0], [0.0, 0.0, 27.7289]], "boundary_at_z_A": 13.86, "symbols": "Al Ni Ni Ni Ni Al Al Al Ni Ni Ni Ni Al Al Al Ni Ni Ni Ni Al Al Al Ni Al Ni Al Ni Al Ni Al Ni Al Ni Al Ni Al Ni Al Ni Al Ni Al Ni Ni Al Al Al Ni Ni Al Ni Al Ni Al Ni Al Ni Al Ni Al Ni Al Ni Al Ni Al Ni Al Ni Al Al Ni Al Ni Al Ni Al Ni Al Ni Al Ni Al Ni Al Ni Al Ni Al Ni Al Ni Ni Al Al Al Ni Ni Al Ni Al Ni Al Ni Al Ni Al Ni Al Ni Al Ni Al Ni Al Ni Al Ni Al Al Ni Al Ni Al Ni Al Ni Al Ni Al Ni Al Ni Al Ni Al Ni Al Ni Al Ni Ni Al Al Al Ni Ni Al Ni Al Ni Al Ni Al Ni Al Ni Al Ni Al Ni Al Ni Al Ni Al Ni Al O", "lowest_form_A": [[2.02, 10.37, 0.31], [2.02, 8.18, 1.28], [-0.0, 6.52, 1.34], [-0.0, 10.44, 26.16], [2.02, 12.04, 26.34], [-0.0, 8.34, 27.45], [2.02, 6.4, 27.49], [4.05, 4.29, 0.31], [4.05, 2.11, 1.28], [2.02, 0.44, 1.34], [2.02, 4.37, 26.16], [4.05, 5.97, 26.34], [2.02, 2.27, 27.45], [4.05, 0.33, 27.49], [6.08, 10.37, 0.31], [6.08, 8.18, 1.28], [4.05, 6.52, 1.34], [4.05, 10.44, 26.16], [6.08, 12.04, 26.34], [4.05, 8.34, 27.45], [6.08, 6.4, 27.49], [-0.0, 11.65, 2.28], [2.01, 10.27, 2.74], [-0.01, 8.81, 2.74], [2.01, 7.66, 3.66], [-0.01, 6.26, 4.0], [-0.01, 10.88, 4.53], [2.01, 9.59, 5.04], [-0.02, 8.23, 5.44], [2.0, 6.87, 5.95], [2.0, 11.6, 6.42], [-0.02, 10.25, 6.92], [1.99, 8.89, 7.41], [-0.04, 7.57, 7.84], [1.98, 6.22, 8.36], [1.98, 10.92, 8.8], [-0.04, 9.61, 9.34], [1.98, 8.19, 9.79], [-0.08, 6.86, 10.17], [-0.04, 11.64, 10.9], [1.98, 10.15, 11.11], [-0.06, 8.86, 11.72], [2.06, 7.8, 12.35], [0.02, 6.2, 12.47], [2.2, 9.93, 13.58], [0.0, 11.92, 13.67], [0.31, 7.8, 14.26], [0.12, 10.13, 15.22], [2.09, 11.76, 15.19], [2.09, 6.57, 16.18], [0.06, 7.96, 16.64], [2.09, 9.43, 16.62], [0.06, 10.57, 17.56], [2.08, 11.99, 17.88], [2.07, 7.35, 18.42], [0.04, 8.64, 18.94], [2.07, 10.0, 19.31], [0.04, 11.36, 19.84], [0.04, 6.62, 20.3], [2.05, 7.98, 20.79], [0.03, 9.33, 21.29], [2.05, 10.67, 21.71], [0.02, 12.02, 22.24], [0.02, 7.29, 22.67], [2.04, 8.61, 23.18], [0.01, 10.03, 23.66], [2.04, 11.38, 24.03], [2.03, 6.57, 24.75], [0.01, 8.04, 24.97], [2.03, 9.35, 25.52], [2.02, 5.58, 2.28], [4.04, 4.2, 2.73], [2.02, 2.73, 2.74], [4.04, 1.58, 3.65], [2.01, 0.18, 4.0], [2.01, 4.81, 4.52], [4.03, 3.52, 5.02], [2.0, 2.16, 5.42], [4.02, 0.79, 5.94], [4.04, 5.54, 6.38], [2.0, 4.19, 6.89], [4.01, 2.83, 7.36], [1.99, 1.49, 7.83], [4.0, 0.13, 8.34], [4.02, 4.86, 8.74], [1.97, 3.57, 9.25], [4.0, 2.14, 9.71], [1.98, 0.77, 10.16], [1.98, 5.6, 10.88], [3.97, 4.13, 11.02], [1.97, 2.84, 11.58], [3.89, 1.58, 12.04], [2.0, 0.04, 12.49], [3.86, 3.87, 13.46], [2.04, 5.79, 13.64], [1.99, 1.81, 14.14], [2.07, 3.98, 15.14], [4.08, 5.65, 15.2], [4.11, 0.54, 16.16], [2.07, 1.89, 16.6], [4.1, 3.37, 16.66], [2.06, 4.5, 17.53], [4.1, 5.9, 17.89], [4.1, 1.28, 18.42], [2.07, 2.56, 18.91], [4.09, 3.92, 19.32], [2.06, 5.28, 19.83], [2.06, 0.55, 20.29], [4.08, 1.9, 20.79], [2.05, 3.25, 21.27], [4.07, 4.59, 21.72], [2.04, 5.95, 22.24], [2.04, 1.22, 22.66], [4.06, 2.54, 23.18], [2.04, 3.95, 23.65], [4.06, 5.31, 24.03], [4.06, 0.5, 24.75], [2.03, 1.96, 24.97], [4.05, 3.27, 25.52], [4.04, 11.65, 2.28], [6.07, 10.28, 2.73], [4.04, 8.81, 2.74], [6.07, 7.66, 3.66], [4.04, 6.26, 3.99], [4.03, 10.87, 4.53], [6.06, 9.59, 5.03], [4.04, 8.23, 5.43], [6.06, 6.87, 5.95], [6.05, 11.61, 6.4], [4.02, 10.25, 6.9], [6.05, 8.91, 7.39], [4.02, 7.56, 7.83], [6.05, 6.2, 8.36], [6.02, 10.95, 8.78], [4.01, 9.6, 9.29], [6.04, 8.19, 9.76], [4.0, 6.83, 10.15], [4.0, 11.6, 10.85], [6.03, 10.2, 11.07], [4.05, 8.86, 11.61], [6.08, 7.8, 12.29], [4.07, 6.17, 12.47], [6.08, 9.91, 13.56], [4.09, 11.9, 13.63], [4.07, 7.88, 14.18], [4.12, 10.08, 15.16], [6.12, 11.72, 15.23], [6.12, 6.56, 16.18], [4.11, 7.96, 16.62], [6.12, 9.42, 16.62], [4.1, 10.58, 17.53], [6.12, 11.98, 17.89], [6.11, 7.35, 18.42], [4.09, 8.65, 18.91], [6.12, 9.99, 19.32], [4.09, 11.36, 19.83], [4.08, 6.62, 20.29], [6.1, 7.98, 20.79], [4.08, 9.33, 21.27], [6.1, 10.66, 21.72], [4.07, 12.02, 22.24], [4.07, 7.3, 22.66], [6.09, 8.61, 23.18], [4.06, 10.03, 23.65], [6.09, 11.38, 24.03], [6.08, 6.57, 24.75], [4.06, 8.04, 24.97], [6.08, 9.34, 25.52], [5.51, 3.14, 13.54]], "top_of_the_easiest_route_A": [[2.02, 10.37, 0.31], [2.02, 8.18, 1.28], [0.0, 6.52, 1.34], [0.0, 10.44, 26.16], [2.02, 12.04, 26.34], [0.0, 8.34, 27.45], [2.02, 6.4, 27.49], [4.05, 4.29, 0.31], [4.05, 2.11, 1.28], [2.02, 0.44, 1.34], [2.02, 4.37, 26.16], [4.05, 5.97, 26.34], [2.02, 2.27, 27.45], [4.05, 0.33, 27.49], [6.08, 10.37, 0.31], [6.08, 8.18, 1.28], [4.05, 6.52, 1.34], [4.05, 10.44, 26.16], [6.08, 12.04, 26.34], [4.05, 8.34, 27.45], [6.08, 6.4, 27.49], [0.0, 11.65, 2.28], [2.02, 10.27, 2.73], [0.0, 8.81, 2.74], [2.02, 7.66, 3.65], [0.0, 6.25, 4.0], [0.0, 10.88, 4.52], [2.03, 9.59, 5.03], [0.0, 8.23, 5.43], [2.03, 6.87, 5.94], [2.03, 11.61, 6.4], [0.01, 10.25, 6.9], [2.03, 8.89, 7.39], [-0.0, 7.56, 7.83], [2.02, 6.2, 8.35], [2.04, 10.93, 8.78], [0.02, 9.62, 9.28], [2.03, 8.18, 9.77], [-0.03, 6.85, 10.18], [0.02, 11.66, 10.88], [2.06, 10.16, 11.07], [0.04, 8.89, 11.62], [2.06, 7.78, 12.32], [0.04, 6.18, 12.48], [2.05, 9.91, 13.56], [0.02, 11.86, 13.66], [0.2, 7.88, 14.19], [0.02, 10.05, 15.15], [2.02, 11.72, 15.22], [2.01, 6.56, 16.17], [-0.01, 7.96, 16.6], [2.03, 9.42, 16.62], [0.0, 10.57, 17.53], [2.02, 11.98, 17.89], [2.01, 7.34, 18.41], [-0.01, 8.64, 18.91], [2.02, 9.99, 19.32], [-0.01, 11.35, 19.83], [-0.01, 6.62, 20.28], [2.02, 7.97, 20.79], [-0.01, 9.33, 21.27], [2.02, 10.66, 21.72], [-0.0, 12.02, 22.24], [-0.01, 7.3, 22.66], [2.02, 8.61, 23.18], [-0.0, 10.02, 23.65], [2.02, 11.38, 24.03], [2.02, 6.57, 24.75], [-0.0, 8.04, 24.97], [2.02, 9.34, 25.52], [2.02, 5.58, 2.28], [4.05, 4.2, 2.73], [2.03, 2.73, 2.74], [4.05, 1.58, 3.65], [2.03, 0.18, 4.0], [2.02, 4.8, 4.52], [4.05, 3.51, 5.01], [2.03, 2.16, 5.42], [4.05, 0.79, 5.93], [4.06, 5.53, 6.38], [2.02, 4.18, 6.89], [4.05, 2.83, 7.35], [2.03, 1.49, 7.82], [4.05, 0.12, 8.32], [4.06, 4.85, 8.76], [2.02, 3.56, 9.26], [4.05, 2.14, 9.69], [2.04, 0.76, 10.15], [2.02, 5.58, 10.87], [4.06, 4.12, 11.08], [2.02, 2.8, 11.55], [4.09, 1.61, 12.03], [2.0, 0.06, 12.46], [4.19, 3.89, 13.55], [2.06, 5.74, 13.63], [1.85, 1.8, 14.25], [1.91, 4.07, 15.26], [4.04, 5.62, 15.24], [4.03, 0.53, 16.15], [1.99, 1.91, 16.66], [4.04, 3.36, 16.67], [2.03, 4.5, 17.6], [4.04, 5.9, 17.9], [4.04, 1.28, 18.41], [2.02, 2.56, 18.95], [4.05, 3.92, 19.33], [2.02, 5.29, 19.86], [2.02, 0.54, 20.3], [4.04, 1.9, 20.79], [2.02, 3.26, 21.3], [4.05, 4.59, 21.72], [2.02, 5.95, 22.25], [2.02, 1.22, 22.67], [4.04, 2.54, 23.18], [2.02, 3.96, 23.66], [4.05, 5.31, 24.03], [4.04, 0.5, 24.75], [2.02, 1.96, 24.97], [4.05, 3.27, 25.52], [4.05, 11.65, 2.28], [6.07, 10.27, 2.73], [4.05, 8.81, 2.74], [6.08, 7.66, 3.65], [4.05, 6.26, 3.99], [4.05, 10.87, 4.52], [6.08, 9.59, 5.03], [4.05, 8.23, 5.43], [6.08, 6.87, 5.94], [6.08, 11.61, 6.4], [4.05, 10.24, 6.9], [6.07, 8.9, 7.4], [4.05, 7.55, 7.82], [6.09, 6.2, 8.36], [6.07, 10.94, 8.78], [4.05, 9.59, 9.29], [6.08, 8.19, 9.77], [4.05, 6.82, 10.13], [4.05, 11.62, 10.84], [6.07, 10.19, 11.08], [4.08, 8.85, 11.63], [6.14, 7.81, 12.35], [4.09, 6.19, 12.46], [6.07, 9.91, 13.59], [4.06, 11.82, 13.6], [4.05, 7.87, 14.19], [4.05, 10.07, 15.16], [6.03, 11.77, 15.17], [6.06, 6.57, 16.18], [4.04, 7.95, 16.62], [6.04, 9.43, 16.65], [4.03, 10.58, 17.54], [6.06, 11.98, 17.88], [6.06, 7.35, 18.43], [4.04, 8.64, 18.92], [6.06, 10.0, 19.32], [4.04, 11.36, 19.83], [4.05, 6.62, 20.3], [6.07, 7.98, 20.8], [4.04, 9.33, 21.28], [6.07, 10.67, 21.72], [4.04, 12.02, 22.24], [4.05, 7.3, 22.67], [6.07, 8.62, 23.18], [4.05, 10.03, 23.65], [6.07, 11.38, 24.03], [6.07, 6.57, 24.75], [4.05, 8.04, 24.97], [6.07, 9.35, 25.52], [3.52, 2.27, 13.8]]}, "run_times": ["search for forms and paths on the learned potential PET-MAD (169 atoms): 6,098 s on 16 vCPUs (AMD EPYC).", "r²SCAN relaxations of forms, paths and saddles in the DFT code, 14 runs (169 atoms): 174 to 3,508 s each on 16 vCPUs (AMD EPYC, Intel Xeon).", "search for forms and paths on the learned potential PET-MAD, 9 runs (129 to 169 atoms): 2 to 1,402 s each on 8 vCPUs (AMD EPYC, Intel Xeon).", "r²SCAN single point, with a search for lower electronic states, in the DFT code, 13 runs (168 to 169 atoms): 48 to 59 s each on one H100.", "PBEsol stresses of the perfect crystal, for its lattice, in the DFT code (2 atoms): 5 s on 16 vCPUs (AMD EPYC).", "PBEsol single point, with a search for lower electronic states, in the DFT code, 5 runs (168 to 169 atoms): 24 to 35 s each on one H100.", "RPBE stresses of the perfect crystal, for its lattice, in the DFT code (2 atoms): 7 s on 16 vCPUs (AMD EPYC).", "RPBE single point, with a search for lower electronic states, in the DFT code, 5 runs (168 to 169 atoms): 26 to 38 s each on one H100.", "r²SCAN relaxations of forms, paths and saddles in the DFT code, 3 runs (129 atoms): 312 to 337 s each on 8 vCPUs (AMD EPYC, Intel Xeon).", "r²SCAN single point, with a search for lower electronic states, in the DFT code, 2 runs (129 atoms): 263 to 410 s each on 16 vCPUs (AMD EPYC).", "PBEsol single point, with a search for lower electronic states, in the DFT code, 2 runs (129 atoms): 84 to 278 s each on 16 vCPUs (AMD EPYC, Intel Xeon).", "RPBE single point, with a search for lower electronic states, in the DFT code, 2 runs (129 atoms): 108 to 128 s each on 16 vCPUs (AMD EPYC, AMD EPYC 9R45).", "r²SCAN single point, with a search for lower electronic states, in the DFT code (128 atoms): 32 s on one H200.", "PBEsol single point, with a search for lower electronic states, in the DFT code (128 atoms): 19 s on one H200.", "RPBE single point, with a search for lower electronic states, in the DFT code (128 atoms): 20 s on one H200."]}